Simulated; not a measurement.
{"formula": "Sc4Ni2GaGe4", "space_group": "C2/m", "property": "plasma frequency and Fermi velocity", "method": {"name": "r²SCAN", "program": "The DFT code and BoltzTraP2 26.3.1", "known_error": "In our tests on 28 metals, its plasma frequencies missed the measured ones by 13% in the median and were mostly too high, most of all in the magnets Fe and FeSn, at 1.7 and 2.6 times the measured."}, "notes": ["BoltzTraP2 interpolated the bands from 2577 irreducible k-points. The sums over the Fermi surface are at 300 K, without spin–orbit coupling. The plasma frequency is Drude's, unscreened. All electrons are taken to have one mean free path λ, which isn't calculated. Correlations that make electrons heavier are left out."], "structure": {"cell": {"a": 14.511, "b": 3.999, "c": 6.656, "beta": 107.88}, "sites": [["Sc", "4i", 0.3461, 0, 0.0652], ["Sc", "4i", 0.4147, 0, 0.6214], ["Ni", "4i", 0.2229, 0, 0.6204], ["Ga", "2a", 0, 0, 0], ["Ge", "4i", 0.068, 0, 0.6648], ["Ge", "4i", 0.1946, 0, 0.2431]], "relaxed_in": "r²SCAN", "starting_structure": "a guess, made by putting other elements into another crystal's structure, and relaxing or resizing it with learned potentials"}, "values": {"plasma_frequency_eV": 2.14, "rms_fermi_velocity_1e5_m_per_s": 2.88, "resistivity_times_mean_free_path_1e-16_ohm_m2": 33.7, "lowest_plasma_frequency_eV": 1.53, "highest_plasma_frequency_eV": 2.56, "resistivity_times_mean_free_path_along_best_axis_1e-16_ohm_m2": 24.2, "resistivity_times_mean_free_path_along_worst_axis_1e-16_ohm_m2": 58.3}, "ground_state": {"method": "r²SCAN", "program": "dft", "energy_above_hull_meV_per_atom": 4, "magnetic_order": "none"}, "notes_on_the_results": {"notes": ["The plasma frequency is 2.56 eV along b, 2.20 at 21° from [101] and 1.53 at 21° from [10−1], with a root mean square of 2.14. On their own k-mesh, these sums have 0.35 states per eV and atom at the Fermi level.", "The resistivity times λ is 24.2 × 10⁻¹⁶ Ω m² along b, 32.7 at 16° from [101] and 58.3 at 25° from c, with a harmonic mean of 33.7."]}, "run_times": {"this_property": ["r²SCAN single point with band energies, 8 runs (11 atoms, 240 k-points): from 13 s (bands at 121 k-points) to 35 s (bands at 1,288 k-points) on 16 vCPUs (AMD EPYC), summing to 3.0 min.", "BoltzTraP2, band interpolation and Boltzmann transport, 4 runs (11 atoms, 6 bands): from 2 s (121 irreducible k-points) to 32 s (2,577 irreducible k-points) on 4 vCPUs (AMD EPYC), summing to 40 s.", "Together these used 51 vCPU-minutes."]}}